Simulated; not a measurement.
{"formula": "LuMg3Rh4", "space_group": "R-3m", "property": "plasma frequency and Fermi velocity", "method": {"name": "r²SCAN", "program": "The DFT code and BoltzTraP2 26.3.1", "known_error": "In our tests on 28 metals, its plasma frequencies missed the measured ones by 13% in the median and were mostly too high, most of all in the magnets Fe and FeSn, at 1.7 and 2.6 times the measured."}, "notes": ["BoltzTraP2 interpolated the bands from 512 irreducible k-points. The sums over the Fermi surface are at 300 K, without spin–orbit coupling. The plasma frequency is Drude's, unscreened. All electrons are taken to have one mean free path λ, which isn't calculated. Correlations that make electrons heavier are left out."], "structure": {"cell": {"a": 4.461, "c": 21.883}, "sites": [["Lu", "3a", 0, 0, 0], ["Mg", "3b", 0, 0, 0.5], ["Mg", "6c", 0, 0, 0.2468], ["Rh", "6c", 0, 0, 0.1261], ["Rh", "6c", 0, 0, 0.3769]], "relaxed_in": "r²SCAN", "starting_structure": "a guess, made by putting other elements into another crystal's structure, and relaxing or resizing it with learned potentials"}, "values": {"plasma_frequency_eV": 5.52, "rms_fermi_velocity_1e5_m_per_s": 6.4, "resistivity_times_mean_free_path_1e-16_ohm_m2": 10.7, "lowest_plasma_frequency_eV": 5.22, "highest_plasma_frequency_eV": 5.66, "resistivity_times_mean_free_path_along_best_axis_1e-16_ohm_m2": 10.3, "resistivity_times_mean_free_path_along_worst_axis_1e-16_ohm_m2": 11.7}, "ground_state": {"method": "r²SCAN", "program": "dft", "energy_above_hull_meV_per_atom": 0, "magnetic_order": "none"}, "notes_on_the_results": {"notes": ["The plasma frequency is 5.66 eV in the ab plane and 5.22 along c, with a root mean square of 5.52. On their own k-mesh, these sums have 0.45 states per eV and atom at the Fermi level.", "The resistivity times λ is 10.3 × 10⁻¹⁶ Ω m² in the ab plane and 11.7 along c, with a harmonic mean of 10.7."]}, "run_times": {"this_property": ["r²SCAN single point with band energies, 2 runs (8 atoms, 392 k-points): 18 s (bands at 88 k-points) and 25 s (bands at 169 k-points) on 4 vCPUs (Intel Xeon).", "r²SCAN single point with band energies, 3 runs (8 atoms, 392 k-points): from 12 s to 16 s (both of those: bands at 320 k-points) on 16 vCPUs (Intel Xeon), summing to 41 s.", "BoltzTraP2, band interpolation and Boltzmann transport, 3 runs (8 atoms, 4 bands): from 7 s (88 irreducible k-points) to 10 s (169 irreducible k-points) on 4 vCPUs (AMD EPYC), summing to 25 s.", "Together these used 15 vCPU-minutes."]}}